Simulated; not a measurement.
{"property": "local vibrational modes of a defect", "host": "zinc-blende GaP", "formula": "GaP", "defect": "an interstitial H", "symbol": "H_i", "charge": "+1", "space_group_of_the_host": "F-43m", "series": ["Local modes of an interstitial atom in zinc-blende GaP", "Local modes of H_i in zinc-blende GaP, by charge", "Local modes of H_i(+1) across hosts"], "method": "Every value is calculated by DFT, and not measured, in the plane-wave PAW program VASP 6.6.1, and is in the meta-GGA r²SCAN unless it's under another method's name. The cell has 64 sites, on the lattice of r²SCAN in our DFT code, with a shifted 2×2×2 k-mesh, a cutoff of 500 eV and the PAW files Ga_d_GW, H_GW and P_GW. Its charge has a uniform background, and its forces no correction for that. Each run began with a rough one in PBEsol, from neutral atoms, whose mismatch in charge can set off a BRMIX warning there. The form and spin that it starts from were the lowest at this charge in HSE06, in a search of many sites, shapes and spins in our DFT code, on an earlier build, in which this charge is stable for some Fermi levels. That leaves out states whose carrier spreads into the host's bands. Such a search misses a lower form in about 4% of cases. r²SCAN relaxed that start, and moved the light atom (H#1) by ±0.02 Å along three axes. The other force constants began as the perfect supercell's in r²SCAN, with guessed springs for new bonds. Those that a local mode needs were then calculated, by further moves along it, until at least 95% of it lay along calculated moves. That analysis is by our own code. To compare methods, r²SCAN, the screened hybrid HSE06 and the GGAs PBEsol and RPBE were each set to relax the defect in a cell of 64 sites with one k-point, and to move it there along the highest of those modes, up to three (only the highest of a degenerate set), allowing for a small change in their shape. All keep that one lattice. Each method's own would change its values. A stretch's anharmonic levels solve Schrödinger's equation on r²SCAN's curve along that mode alone. That leaves out its coupling to bends, rotation and the neighbours' own motion, which matters most for H between two atoms or in a strong hydrogen bond. There is no dispersion term, spin–orbit coupling, temperature or zero-point expansion of the lattice.", "lab_check": "For modes of H, r²SCAN passed a check against 43 measured lines, mostly stretches, in Si, Ge, III–V and II–VI compounds and oxides. Taking the anharmonic fundamental where one is given, it was 3.3% off on average and 12% at worst, and its changes between defects in one host were 15% off, with the right sign in all 61 that were over 3%. Ten of those stretches have only a harmonic value, which was 5% too high on average. With the same anharmonic shifts, HSE06 was about 4% off (mostly too high), PBEsol 6% (mostly too low) and RPBE 3%. Over both H and heavier atoms, 45 isotope shifts were 4.6% off. Most of the measured lines were read in abstracts, reviews and tables, and no mode in a gap of the host's bands was among them.", "known_error": "No larger cell was tried in this host. In silicon, a cell of this size with this k-mesh mostly gave wavenumbers up to 3% lower than one of 216 sites, and another structure for H beside Pt or Ag. Harder PAW files at 950 eV changed 115 defects' modes by 0.5% on average and 7% at most. Moving every atom changed three defects' by at most 0.2%. A mode near a band's edge can count as local in one cell and not in another, and one can be missed if it's weakly localised, above all in a gap, or if it lies mostly on a displaced neighbour. Under 1,000 cm⁻¹ HSE06's values, which come from its forces, are now and then rough. ", "definitions": "A local mode here lies outside the perfect crystal's phonon bands (over 1% above their top, or in a gap and 2.5% clear of them), and has at least 30% of its kinetic energy on the light atoms and their neighbours. The defect's other atoms may have modes of their own, which are given apart, and only where they were calculated and lie over 2% above the bands. The point group is that of the atoms within about 3 Å of the defect, to 0.05 Å. Modes that it makes degenerate are given as one, at their mean, since the cell's shape and its k-points can split them, and can lower the point group too. Wavenumbers are harmonic unless they're called anharmonic, and are for each element's commonest isotope. Whether a mode shows in infrared absorption or Raman scattering isn't calculated. A light atom's force constants and own wavenumbers are with every other atom held, along its three principal axes, and aren't lines of a spectrum. Its quartiles are those of the wavenumbers among which its kinetic energy along that axis is shared once all atoms move. Inside the host's bands these are rough, since they rest mostly on the perfect crystal's force constants, and are no sharp lines. A small v is a vacancy.", "notes": ["HSE06 has no value for a mode that may mix strongly with others in that method, or that it found unstable."], "structure_in_r²SCAN": {"shape": "One H lies between the sites, with 1 P at 1.42 Å. Of the host's other atoms, these have drawn apart: P–Ga from 2.36 to 3.29 Å.", "point_group": "C3v", "atoms_Å": {"H#1": "0.000 0.000 0.000", "P#2": "-0.814 -0.817 0.827", "Ga#3": "1.086 1.083 -1.071", "Ga#4": "-2.046 -2.049 -0.772", "P#5": "2.167 -0.633 -2.154", "P#6": "2.167 2.164 0.644", "P#7": "-0.629 2.164 -2.154"}, "largest_force_left_eV/Å": 0.008}, "electrons_in_r²SCAN": {"net_spin_μB": 0, "least_gap_within_one_spin_at_the_k_point_eV": 1.95, "energies_of_other_net_spins_above_it_unrelaxed_with_64_sites_and_one_k_point_eV": {"2 μB": 1.93}}, "top_of_the_host's_phonon_bands_in_r²SCAN": "398 cm⁻¹, from the force constants of a perfect cell of 216 sites. Those lack the long-range field of the longest longitudinal optical waves, which may lie higher, or in a gap. Without that field a gap among the optical bands can also close, and a mode in it then isn't listed.", "local_modes": [{"r²SCAN_wavenumber_cm⁻¹": 2382, "degeneracy": 1, "lies": "499% above the host's phonon bands", "motion": "It mainly stretches P#2–H#1.", "shares_of_its_kinetic_energy": {"H#1": 0.98, "P#2": 0.02}, "moves_for_a_longest_of_1": {"H#1": "0.57 0.58 -0.58"}, "changes_of_bonds_with_those_moves": {"H#1–P#2": 1.03, "H#1–Ga#3": -1.0}, "direction_of_H#1's_move": "0° from a ⟨111⟩ direction", "isotopes_in_r²SCAN": [{"change": "D in place of H at H#1", "wavenumber_cm⁻¹": 1705, "shift_cm⁻¹": -676.8, "ratio_of_H's_to_D's": 1.397}], "anharmonic_in_r²SCAN": {"fundamental_cm⁻¹": "not given, as the stretch pulls on the neighbours too hard for one coordinate to describe it, which makes its harmonic value rough too", "change_in_P#2–H#1_in_Å_and_energy_in_eV": ["-0.306 1.622", "-0.153 0.309", "0.000 0.000", "0.153 0.192", "0.306 0.667", "0.460 1.415"]}, "by_method_with_64_sites_and_one_k_point_cm⁻¹": {"r²SCAN": 2397, "HSE06": 2457, "PBEsol": 2294, "RPBE": 2368}, "methods'_range_as_%_of_their_mean": 6.9}, {"r²SCAN_wavenumber_cm⁻¹": 432, "degeneracy": 2, "split_in_this_cell_into_cm⁻¹": [432, 432], "lies": "9% above the host's phonon bands", "shares_of_its_kinetic_energy": {"H#1": 0.32, "P#2": 0.25, "Ga#3": 0.07, "P#7": 0.06, "P#5": 0.06, "P#6": 0.05, "Ga#4": 0.02}, "isotopes_in_r²SCAN": [{"change": "D in place of H at H#1", "no_value": "It then mixes with other modes, or no longer counts as local."}], "by_method_with_64_sites_and_one_k_point_cm⁻¹": {"r²SCAN": 436, "PBEsol": 419, "RPBE": 428}, "methods'_range_as_%_of_their_mean": 4.1}, {"r²SCAN_wavenumber_cm⁻¹": 311, "degeneracy": 2, "split_in_this_cell_into_cm⁻¹": [312, 310], "lies": "in the gap between the host's phonon bands, from 255 to 329 cm⁻¹", "shares_of_its_kinetic_energy": {"H#1": 0.3, "P#2": 0.16, "P#6": 0.08, "P#5": 0.06, "P#7": 0.06, "Ga#4": 0.04}, "isotopes_in_r²SCAN": [{"change": "D in place of H at H#1", "no_value": "It then mixes with other modes, or no longer counts as local."}], "by_method_with_64_sites_and_one_k_point_cm⁻¹": {"r²SCAN": 318, "HSE06": 317, "PBEsol": 301, "RPBE": 309}, "methods'_range_as_%_of_their_mean": 5.4}, {"r²SCAN_wavenumber_cm⁻¹": 287, "degeneracy": 1, "lies": "in the gap between the host's phonon bands, from 255 to 329 cm⁻¹", "motion": "It's mostly a motion of other atoms, with under a tenth of its kinetic energy on H#1.", "shares_of_its_kinetic_energy": {"P#2": 0.73, "Ga#4": 0.04, "Ga#3": 0.03, "H#1": 0.02}, "moves_for_a_longest_of_1": {"H#1": "-0.34 -0.42 0.74", "P#2": "-0.57 -0.57 0.59", "Ga#3": "0.08 0.08 -0.08", "Ga#4": "0.10 0.10 0.05", "P#5": "-0.05 -0.02 0.05", "P#7": "-0.02 -0.06 0.06"}, "changes_of_bonds_with_those_moves": {"H#1–P#2": 0.13, "H#1–Ga#3": 1.01}}], "light_atoms_in_r²SCAN": [{"atom": "H#1", "neighbours_Å": {"P#2": 1.419, "Ga#3": 1.871}, "angle_between_them_°": 179, "principal_axes": [{"axis": "-0.57 -0.58 0.58", "force_constant_eV/Å²": 20.5, "own_wavenumber_cm⁻¹": 2354, "quartiles_cm⁻¹": [2380, 2380, 2380]}, {"axis": "0.39 0.43 0.81", "force_constant_eV/Å²": 0.47, "own_wavenumber_cm⁻¹": 356, "quartiles_cm⁻¹": [310, 330, 430]}, {"axis": "-0.72 0.69 -0.02", "force_constant_eV/Å²": 0.46, "own_wavenumber_cm⁻¹": 354, "quartiles_cm⁻¹": [310, 330, 430]}], "harmonic_zero_point_energy_saved_by_D_meV": 54}], "bonds_by_method_with_64_sites_and_one_k_point_Å": {"H#1–P#2": {"r²SCAN": 1.417, "HSE06": 1.412, "PBEsol": 1.437, "RPBE": 1.424}}, "host_crystal": {"primitive_cell_Å": ["2.7260 -2.7260 0.0000", "-2.7260 0.0000 -2.7260", "2.7260 2.7260 0.0000"], "supercell_matrices": {"64 sites": [[-2, -4, -2], [-2, 0, 2], [-2, 0, -2]]}}, "run_times": ["r²SCAN relaxation, force constants and local modes, in VASP, in the small cell, on a 2×2×2 k-mesh (65 atoms): 5,691 s on 32 vCPUs (AMD EPYC).", "r²SCAN relaxation and displacements, in VASP, in the small cell (65 atoms): 1,023 s on 16 vCPUs (AMD EPYC).", "HSE06 relaxation and displacements, in VASP, in the small cell (65 atoms): 1,621 s on 32 vCPUs (AMD EPYC).", "PBEsol relaxation and displacements, in VASP, in the small cell (65 atoms): 423 s on 16 vCPUs (AMD EPYC).", "RPBE relaxation and displacements, in VASP, in the small cell (65 atoms): 380 s on 16 vCPUs (AMD EPYC).", "r²SCAN single point at another spin, in VASP, in the small cell (65 atoms): 148 s on 16 vCPUs (AMD EPYC)."]}